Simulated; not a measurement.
{"material": "P6₃22 SrTa₄O₁₁(10-12) on Pnma LaYO₃(001)", "family": "junctions of semiconductors and insulators", "design": {"substrate": "LaYO3", "film": "SrTa4O11", "fit": 1}, "method": "One abrupt interface between two stoichiometric slabs in vacuum, at 0 K, with the film strained to the substrate. Indices are on the axes of each space group's standard setting. Each crystal was relaxed beforehand in r²SCAN+rVV10 in VASP. The learned potential PET-MAD ranked its faces and endings, and with D3 chose the arrangement, and but for magnetic metals and some other magnets set the film's thinning and inner displacements and each slab's far face, which DFT holds as they are. r²SCAN+rVV10 in our DFT code (PAW, 480 eV, dipole correction) relaxed up to 6 Å on each side of the interface, and the same atoms of each slab alone, for up to three pairs of endings. The values are those of the pair with the highest work of separation less the cost of its two cuts, which is the potential's less what the bare slabs gain in DFT. Band edges are those of the unstrained bulk crystals in HSE06, plus any spin–orbit shift from r²SCAN in VASP, lined up by the atoms' potentials in each slab's middle, and followed to the interface along any field there.", "check_against_measurements": {"summary": "The valence offsets were compared with published measurements on 103 pairs, whatever face was measured, and the conduction offsets on 40, many of them derived from measured gaps. They were 0.91 and 0.93 eV off (root mean square). Half of the valence offsets were within 0.38 eV, but 19 missed by over 1 eV, and the worst by 3.9 eV. Sorted afterwards, those with a face that is said to be made neutral by a partly filled plane, or with a warning of a field, did no better than predicting no change, and those with a gap of over 6 eV were about 1.2 eV off. The work and the dipole are unchecked. About a fifth of the library was added after this comparison: most of its magnets, ordered alloys and semimetals, every crystal of over 24 atoms, and those with Pr, Nd or a noble gas.", "properties": {"valence offset": {"bar": "missed, with a mean error in a change of 0.92 eV, against a bar of 0.35 and 1.76 for predicting no change", "least_change_taken_as_resolved": "0.95 eV"}, "conduction offset": {"bar": "missed, with a mean error in a change of 0.70 eV, against a bar of 0.35 and 1.42 for predicting no change", "least_change_taken_as_resolved": "0.95 eV"}}}, "warnings": ["Only those faces of SrTa₄O₁₁ that have small cells were tried, so it may have one of lower energy.", "Nothing tests how far the two crystals would react in time, or whether this interface could be grown. Other faces, endings or oxygen contents can give very different values."], "caution": "Some of these results are doubtful; see the notes after them.", "substrate": {"formula": "LaYO3", "space_group": "Pnma", "lattice_lengths_A": [6.075, 8.487, 5.868], "face": "(001)", "cells_in_the_ending": 1, "outer_planes_before_relaxing": "O₂, O at 0.4 Å, La₂Y₂ at 1.1 Å, O at 1.9 Å", "on_the_relaxed_bare_face": "each element's outermost atom lies at a depth of 0.0 Å for O, 0.6 Å for La and 0.8 Å for Y", "hse06_gap_eV": 6.36, "r2scan_rvv10_gap_without_spin_orbit_coupling_eV": 4.99, "spin_orbit_coupling_included": true, "bare_ionisation_energy_eV": 5.89, "bare_electron_affinity_eV": -0.47}, "film": {"formula": "SrTa4O11", "space_group": "P6_322", "lattice_lengths_A": [6.243, 6.243, 12.349], "face": "(10-12)", "cells_in_the_ending": 1, "outer_planes_before_relaxing": "Ta₂O₂, O₃ at 0.5 Å, O₃ at 0.6 Å, SrTaO at 1.0 Å", "on_the_relaxed_bare_face": "each element's outermost atom lies at a depth of 0.0 Å for O, 1.0 Å for Ta and 1.0 Å for Sr", "note": "The lattice lengths are the unstrained crystal's, and the bare levels the strained film's.", "hse06_gap_eV": 4.91, "r2scan_rvv10_gap_without_spin_orbit_coupling_eV": 4.09, "spin_orbit_coupling_included": true, "bare_ionisation_energy_eV": 7.89, "bare_electron_affinity_eV": 2.97}, "fit": "1 cell of SrTa₄O₁₁(10-12) on 2 of LaYO₃(001), with [1-210] along [100], in 103.1 Å² and 300 atoms; the film is strained by +3.4% and −2.7% in the plane and +0.0% along its normal", "values": {"valence_offset_eV": -0.65, "conduction_offset_eV": -2.09, "work_of_separation_J_per_m2": 2.13, "shortest_distance_across_A": 1.85, "interface_dipole_eV": 1.35, "alignment": "staggered (type II), with the lower conduction edge in SrTa₄O₁₁ and the higher valence edge in LaYO₃"}, "standard_errors": {}, "definitions": {"valence_offset_eV": "The film's valence edge less the substrate's.", "conduction_offset_eV": "The film's conduction edge less the substrate's.", "work_of_separation_J_per_m2": "The energy to part the interface into two relaxed slabs, with the film still strained.", "shortest_distance_across_A": "The shortest distance between an atom of the substrate and one of the film.", "interface_dipole_eV": "How far joining raises the film's levels against the substrate's, from where a common vacuum level puts them."}, "search": ["the learned potential PET-MAD, with D3's dispersion, relaxed 32 placings of 2 pairs of endings, and has a work of separation of 2.15 J/m² for this one", "LaYO₃ ends, before relaxing and in one cell of its face, in O₂, O at 0.4 Å, La₂Y₂ at 1.1 Å, O at 1.9 Å", "SrTa₄O₁₁ ends, before relaxing and in one cell of its face, in Ta₂O₂, O₃ at 0.5 Å, O₃ at 0.6 Å, SrTaO at 1.0 Å", "SrTa₄O₁₁ is chiral, and the search may have laid it in either hand"], "other_endings": ["in the same DFT with SrTa₄O₁₁ ending in O, Ta₂O₂ at 1.2 Å, O₅ at 1.7 Å, SrTaO at 2.1 Å (the cut goes through a plane of Ta₂O₄, and leaves it partly filled, with O), which ranks 0.41 J/m² behind: valence offset −0.31 eV, conduction offset −1.76 eV, dipole +2.48 eV and work of separation 1.76 J/m², with a bare ionisation energy of 8.68 eV for SrTa₄O₁₁ and Ta–O nearest across (its joined cell's furthest atom, of O, moved 2.56 Å; less sure, for a rearranged joined cell, a rearranged bare slab and the start of a reaction or of mixing)"], "bonding": "shortest distance across 1.85 Å (Ta–O, the film's atom first); contacts within 1.17 times their covalent radii and 0.7 Å of both atoms' shortest: Ta–O 2.9 per nm² at 1.85–1.97 Å, O–Y 3.9 per nm² at 2.48–2.81 Å, Sr–O 1.0 per nm² at 2.56 Å, O–La 5.8 per nm² at 2.57–2.82 Å", "structure": {"cell_A": [[6.075, 0.0, 0.0], [0.0, 16.974, 0.0], [0.0, 0.0, 53.76]], "symbols": "O O O La Y Y La O O O O O O La Y Y La O O O O O O La Y Y La O O O O O O La Y Y La O O O O O O La Y Y La O O O O O O La Y Y La O O O O O O La Y Y La O O O O O O La Y Y La O O O O O O La Y Y La O O O O O O La Y Y La O O O O O O La Y Y La O O O O O O La Y Y La O O O O O O La Y Y La O O O O O O La Y Y La O O O O O Ta Ta O O O O O O Sr Ta O O Ta Ta O O O O Sr Ta O O O O O O Ta Ta O O O O Ta Ta O O O O O O Sr Ta O O Ta Ta O O O O Sr Ta O O O O O O Ta Ta O O O O Ta Ta O O O O O O Sr Ta O O Ta Ta O O O O Sr Ta O O O O O O Ta Ta O O O O Ta Ta O O O O O O Sr Ta O O Ta Ta O O O O Sr Ta O O O O O O Ta Ta O O O O Ta Ta O O O O O O Sr Ta O O Ta Ta O O O O Sr Ta O O O O O O Ta Ta O O", "substrate_atoms": 140, "positions_from_the_learned_potential_A": [[2.26, 4.06, 6.97], [2.26, 0.18, 6.96], [0.55, 6.37, 7.38], [3.26, 2.12, 7.67], [0.22, 16.95, 7.83], [0.23, 4.27, 7.83], [2.94, 6.37, 7.49], [5.65, 2.12, 7.97], [4.31, 4.89, 8.86], [4.3, 7.84, 8.86], [1.01, 4.53, 9.78], [1.01, 8.21, 9.78], [2.72, 2.12, 9.91], [5.75, 6.36, 10.55], [3.07, 16.95, 10.64], [3.07, 4.26, 10.64], [0.36, 2.12, 10.82], [3.39, 6.37, 11.43], [4.9, 3.66, 11.8], [4.9, 0.59, 11.8], [1.86, 3.66, 12.48], [1.86, 0.59, 12.48], [0.36, 6.37, 12.84], [3.34, 2.12, 13.51], [0.0, 0.0, 13.61], [0.0, 4.24, 13.61], [2.74, 6.37, 13.7], [5.71, 2.12, 14.37], [4.22, 4.83, 14.73], [4.22, 7.9, 14.73], [1.18, 4.83, 15.42], [1.18, 7.9, 15.42], [2.67, 2.12, 15.78], [5.77, 6.37, 16.45], [3.04, 0.0, 16.54], [3.04, 4.24, 16.54], [0.3, 2.12, 16.63], [3.4, 6.37, 17.31], [4.9, 3.66, 17.67], [4.9, 0.59, 17.67], [1.86, 3.66, 18.35], [1.86, 0.59, 18.35], [0.36, 6.37, 18.71], [3.34, 2.12, 19.38], [0.0, 0.0, 19.48], [0.0, 4.24, 19.48], [2.74, 6.37, 19.57], [5.71, 2.12, 20.24], [4.22, 4.83, 20.6], [4.22, 7.9, 20.6], [1.17, 4.77, 21.29], [1.25, 7.88, 21.23], [2.7, 2.12, 21.66], [5.72, 6.37, 22.31], [3.09, 16.96, 22.43], [3.04, 4.2, 22.38], [0.29, 2.2, 22.51], [3.26, 6.36, 23.02], [4.95, 3.89, 23.54], [5.18, 0.36, 23.33], [1.84, 3.9, 24.39], [1.96, 0.81, 24.18], [0.21, 6.38, 24.69], [3.19, 2.26, 25.53], [0.19, 0.05, 25.2], [5.95, 4.27, 25.52], [2.55, 6.26, 25.14], [5.48, 2.1, 25.72], [3.86, 4.67, 26.49], [3.81, 8.1, 26.09], [2.26, 12.55, 6.97], [2.26, 8.67, 6.96], [0.55, 14.85, 7.38], [3.26, 10.61, 7.67], [0.22, 8.47, 7.83], [0.23, 12.75, 7.83], [2.94, 14.85, 7.49], [5.65, 10.61, 7.97], [4.31, 13.38, 8.86], [4.3, 16.33, 8.86], [1.01, 13.01, 9.78], [1.01, 16.69, 9.78], [2.72, 10.61, 9.91], [5.75, 14.85, 10.55], [3.07, 8.47, 10.64], [3.07, 12.75, 10.64], [0.36, 10.61, 10.82], [3.39, 14.85, 11.43], [4.9, 12.14, 11.8], [4.9, 9.07, 11.8], [1.86, 12.14, 12.48], [1.86, 9.07, 12.48], [0.36, 14.85, 12.84], [3.34, 10.61, 13.51], [0.0, 8.49, 13.61], [0.0, 12.73, 13.61], [2.74, 14.85, 13.7], [5.71, 10.61, 14.37], [4.22, 13.32, 14.73], [4.22, 16.39, 14.73], [1.18, 13.32, 15.42], [1.18, 16.39, 15.42], [2.67, 10.61, 15.78], [5.77, 14.85, 16.45], [3.04, 8.49, 16.54], [3.04, 12.73, 16.54], [0.3, 10.61, 16.63], [3.4, 14.85, 17.31], [4.9, 12.14, 17.67], [4.9, 9.07, 17.67], [1.86, 12.14, 18.35], [1.86, 9.07, 18.35], [0.36, 14.85, 18.71], [3.34, 10.61, 19.38], [0.0, 8.49, 19.48], [0.0, 12.73, 19.48], [2.74, 14.85, 19.57], [5.71, 10.61, 20.24], [4.22, 13.32, 20.6], [4.22, 16.39, 20.6], [1.32, 13.4, 21.18], [1.27, 16.37, 21.23], [2.67, 10.62, 21.69], [5.82, 14.86, 22.31], [3.04, 8.54, 22.44], [3.06, 12.74, 22.41], [0.24, 10.49, 22.49], [3.42, 14.84, 23.23], [5.24, 12.52, 23.1], [5.15, 8.58, 23.18], [1.99, 12.25, 24.45], [1.81, 9.08, 24.34], [0.53, 14.8, 24.66], [2.98, 10.78, 25.89], [5.94, 8.53, 25.26], [5.93, 12.6, 25.1], [2.79, 14.59, 25.5], [5.11, 10.54, 25.03], [4.15, 12.9, 26.32], [4.6, 16.0, 26.19], [3.16, 16.64, 46.7], [0.04, 6.52, 46.71], [4.65, 0.44, 45.95], [3.58, 9.31, 45.8], [2.25, 11.48, 46.8], [5.37, 9.39, 46.37], [1.69, 2.95, 46.25], [2.06, 14.36, 46.23], [1.88, 8.61, 46.2], [0.29, 16.75, 46.5], [5.79, 4.3, 45.94], [2.85, 12.74, 45.64], [3.66, 10.78, 44.69], [4.39, 2.24, 45.68], [1.7, 16.1, 45.38], [0.39, 7.67, 45.37], [4.67, 16.66, 44.33], [4.12, 7.73, 45.01], [4.59, 13.45, 45.16], [3.6, 4.57, 44.7], [0.02, 11.08, 44.68], [2.54, 2.88, 44.67], [0.5, 15.16, 44.11], [1.89, 6.69, 44.25], [2.09, 0.82, 44.47], [1.74, 12.62, 44.14], [5.67, 6.1, 44.11], [1.08, 3.84, 43.88], [3.72, 6.24, 43.67], [4.71, 14.7, 43.59], [0.25, 8.9, 43.7], [2.79, 15.12, 43.76], [5.8, 13.3, 42.74], [3.3, 2.71, 42.65], [1.66, 13.8, 42.54], [0.71, 5.32, 42.59], [4.19, 7.71, 42.38], [2.68, 5.5, 42.16], [4.73, 15.83, 42.02], [5.22, 10.73, 42.1], [4.98, 4.86, 42.1], [3.51, 13.34, 42.19], [2.77, 0.42, 41.92], [5.75, 8.8, 41.85], [0.62, 7.0, 41.65], [1.27, 15.23, 41.35], [4.99, 12.39, 41.12], [3.52, 3.9, 41.12], [1.17, 12.39, 41.12], [1.27, 3.9, 41.12], [1.26, 9.55, 40.88], [0.62, 0.81, 40.59], [2.74, 7.51, 40.42], [5.77, 16.01, 40.43], [3.48, 11.53, 40.12], [5.03, 3.02, 40.14], [5.17, 14.1, 40.13], [4.82, 8.87, 40.08], [2.73, 2.34, 40.05], [4.22, 0.13, 39.79], [0.76, 2.58, 39.67], [1.67, 11.06, 39.68], [3.35, 5.16, 39.62], [5.78, 11.48, 39.47], [2.74, 9.62, 38.7], [0.31, 15.94, 38.55], [4.71, 10.04, 38.49], [3.8, 1.55, 38.5], [1.18, 4.0, 38.37], [5.77, 1.79, 38.12], [1.79, 12.22, 38.09], [1.99, 1.11, 38.02], [0.44, 9.56, 38.04], [2.14, 7.0, 38.04], [5.77, 13.59, 37.75], [2.73, 5.09, 37.74], [3.66, 3.32, 37.58], [4.3, 11.55, 37.28], [1.95, 8.71, 37.05], [0.48, 0.22, 37.05], [4.21, 8.71, 37.05], [4.31, 0.22, 37.05], [4.3, 5.87, 36.81], [3.65, 14.1, 36.52], [5.77, 3.83, 36.35], [2.73, 12.33, 36.36], [0.44, 7.85, 36.05], [1.99, 16.31, 36.08], [2.13, 10.42, 36.06], [1.79, 5.19, 36.01], [5.77, 15.63, 35.98], [1.18, 13.42, 35.73], [3.8, 15.87, 35.6], [4.71, 7.38, 35.61], [0.31, 1.48, 35.55], [2.74, 7.8, 35.4], [5.78, 5.94, 34.63], [3.34, 12.25, 34.48], [1.67, 6.36, 34.42], [0.76, 14.84, 34.43], [4.22, 0.31, 34.31], [2.73, 15.08, 34.05], [4.82, 8.54, 34.02], [5.17, 3.32, 33.97], [5.03, 14.4, 33.95], [3.47, 5.88, 33.97], [2.74, 9.9, 33.68], [5.77, 1.41, 33.67], [0.62, 16.61, 33.51], [1.27, 7.86, 33.21], [4.99, 5.02, 32.98], [3.52, 13.51, 32.98], [1.17, 5.02, 32.98], [1.27, 13.51, 32.98], [1.26, 2.18, 32.74], [0.59, 10.36, 32.47], [2.73, 0.07, 32.27], [5.78, 8.56, 32.25], [3.5, 4.12, 31.97], [5.0, 12.54, 32.05], [5.2, 6.68, 31.92], [4.79, 1.47, 31.97], [2.71, 11.89, 31.94], [4.19, 9.63, 31.62], [0.73, 12.1, 31.64], [1.69, 3.66, 31.58], [3.28, 14.7, 31.47], [5.81, 4.06, 31.32], [2.65, 2.21, 30.54], [0.25, 8.54, 30.35], [4.66, 2.63, 30.4], [3.79, 11.11, 30.43], [1.08, 13.55, 30.3], [5.79, 11.34, 30.02], [1.82, 4.7, 29.88], [2.05, 16.49, 29.81], [2.04, 10.58, 29.89], [0.32, 2.04, 29.79], [5.97, 6.11, 29.54], [2.56, 14.5, 29.56], [3.59, 12.83, 29.49], [4.41, 4.06, 29.13], [1.84, 1.17, 28.87], [0.52, 9.87, 28.77], [4.05, 1.3, 29.01], [4.39, 9.98, 28.74], [4.41, 15.29, 28.96], [3.59, 6.57, 28.68], [5.69, 13.24, 28.33], [2.77, 4.64, 28.15], [0.29, 0.34, 27.79], [2.11, 8.99, 27.89], [2.16, 2.86, 27.76], [1.82, 14.43, 27.84], [5.82, 8.27, 27.71], [1.3, 5.43, 27.21], [3.84, 8.25, 27.95], [4.56, 16.78, 27.9], [0.66, 11.14, 27.37], [2.73, 0.37, 27.2]], "relaxed_positions_A": [[2.26, 4.06, 6.97], [2.26, 0.18, 6.96], [0.55, 6.37, 7.38], [3.26, 2.12, 7.67], [0.22, 16.95, 7.83], [0.23, 4.27, 7.83], [2.94, 6.37, 7.49], [5.65, 2.12, 7.97], [4.31, 4.89, 8.86], [4.3, 7.84, 8.86], [1.01, 4.53, 9.78], [1.01, 8.21, 9.78], [2.72, 2.12, 9.91], [5.75, 6.36, 10.55], [3.07, 16.95, 10.64], [3.07, 4.26, 10.64], [0.36, 2.12, 10.82], [3.39, 6.37, 11.43], [4.9, 3.66, 11.8], [4.9, 0.59, 11.8], [1.86, 3.66, 12.48], [1.86, 0.59, 12.48], [0.36, 6.37, 12.84], [3.34, 2.12, 13.51], [0.0, 0.0, 13.61], [0.0, 4.24, 13.61], [2.74, 6.37, 13.7], [5.71, 2.12, 14.37], [4.22, 4.83, 14.73], [4.22, 7.9, 14.73], [1.18, 4.83, 15.42], [1.18, 7.9, 15.42], [2.67, 2.12, 15.78], [5.77, 6.37, 16.45], [3.04, 0.0, 16.54], [3.04, 4.24, 16.54], [0.3, 2.12, 16.63], [3.4, 6.37, 17.31], [4.9, 3.66, 17.67], [4.9, 0.59, 17.67], [1.86, 3.66, 18.35], [1.86, 0.59, 18.35], [0.36, 6.37, 18.71], [3.34, 2.12, 19.38], [0.0, 0.0, 19.48], [0.0, 4.24, 19.48], [2.74, 6.37, 19.57], [5.71, 2.12, 20.24], [4.22, 4.83, 20.6], [4.22, 7.9, 20.6], [1.15, 4.73, 21.32], [1.24, 7.89, 21.24], [2.71, 2.12, 21.68], [5.73, 6.38, 22.31], [3.09, 16.96, 22.43], [3.05, 4.2, 22.38], [0.29, 2.21, 22.49], [3.25, 6.36, 23.02], [4.92, 3.85, 23.59], [5.16, 0.38, 23.36], [1.83, 3.9, 24.39], [1.97, 0.78, 24.2], [0.2, 6.37, 24.71], [3.2, 2.26, 25.5], [0.19, 0.06, 25.2], [5.96, 4.25, 25.53], [2.54, 6.27, 25.13], [5.47, 2.09, 25.8], [3.86, 4.68, 26.51], [3.81, 8.11, 26.1], [2.26, 12.55, 6.97], [2.26, 8.67, 6.96], [0.55, 14.85, 7.38], [3.26, 10.61, 7.67], [0.22, 8.47, 7.83], [0.23, 12.75, 7.83], [2.94, 14.85, 7.49], [5.65, 10.61, 7.97], [4.31, 13.38, 8.86], [4.3, 16.33, 8.86], [1.01, 13.01, 9.78], [1.01, 16.69, 9.78], [2.72, 10.61, 9.91], [5.75, 14.85, 10.55], [3.07, 8.47, 10.64], [3.07, 12.75, 10.64], [0.36, 10.61, 10.82], [3.39, 14.85, 11.43], [4.9, 12.14, 11.8], [4.9, 9.07, 11.8], [1.86, 12.14, 12.48], [1.86, 9.07, 12.48], [0.36, 14.85, 12.84], [3.34, 10.61, 13.51], [0.0, 8.49, 13.61], [0.0, 12.73, 13.61], [2.74, 14.85, 13.7], [5.71, 10.61, 14.37], [4.22, 13.32, 14.73], [4.22, 16.39, 14.73], [1.18, 13.32, 15.42], [1.18, 16.39, 15.42], [2.67, 10.61, 15.78], [5.77, 14.85, 16.45], [3.04, 8.49, 16.54], [3.04, 12.73, 16.54], [0.3, 10.61, 16.63], [3.4, 14.85, 17.31], [4.9, 12.14, 17.67], [4.9, 9.07, 17.67], [1.86, 12.14, 18.35], [1.86, 9.07, 18.35], [0.36, 14.85, 18.71], [3.34, 10.61, 19.38], [0.0, 8.49, 19.48], [0.0, 12.73, 19.48], [2.74, 14.85, 19.57], [5.71, 10.61, 20.24], [4.22, 13.32, 20.6], [4.22, 16.39, 20.6], [1.31, 13.38, 21.2], [1.26, 16.4, 21.25], [2.68, 10.62, 21.71], [5.82, 14.85, 22.31], [3.04, 8.54, 22.43], [3.07, 12.74, 22.41], [0.25, 10.5, 22.49], [3.42, 14.84, 23.23], [5.23, 12.52, 23.11], [5.15, 8.58, 23.19], [1.99, 12.25, 24.45], [1.81, 9.06, 24.35], [0.54, 14.8, 24.67], [2.98, 10.77, 25.88], [5.93, 8.53, 25.26], [5.93, 12.6, 25.11], [2.8, 14.59, 25.49], [5.12, 10.54, 25.05], [4.15, 12.89, 26.34], [4.6, 16.0, 26.2], [3.16, 16.65, 46.72], [0.04, 6.53, 46.73], [4.65, 0.45, 45.96], [3.58, 9.32, 45.82], [2.25, 11.48, 46.81], [5.37, 9.39, 46.38], [1.69, 2.96, 46.26], [2.06, 14.37, 46.24], [1.88, 8.62, 46.22], [0.28, 16.76, 46.52], [5.78, 4.31, 45.95], [2.85, 12.75, 45.66], [3.66, 10.79, 44.71], [4.39, 2.25, 45.69], [1.7, 16.11, 45.4], [0.39, 7.67, 45.39], [4.67, 16.67, 44.35], [4.12, 7.74, 45.02], [4.59, 13.46, 45.18], [3.6, 4.58, 44.72], [0.01, 11.09, 44.7], [2.54, 2.89, 44.69], [0.5, 15.17, 44.13], [1.89, 6.69, 44.26], [2.09, 0.83, 44.48], [1.74, 12.63, 44.16], [5.67, 6.1, 44.13], [1.08, 3.85, 43.89], [3.72, 6.25, 43.69], [4.71, 14.71, 43.61], [0.25, 8.91, 43.71], [2.79, 15.13, 43.77], [5.79, 13.31, 42.76], [3.3, 2.72, 42.66], [1.66, 13.81, 42.56], [0.71, 5.33, 42.61], [4.19, 7.72, 42.4], [2.68, 5.5, 42.18], [4.73, 15.84, 42.04], [5.22, 10.74, 42.11], [4.98, 4.87, 42.11], [3.51, 13.35, 42.2], [2.76, 0.43, 41.93], [5.75, 8.8, 41.87], [0.62, 7.01, 41.66], [1.27, 15.24, 41.36], [4.99, 12.4, 41.13], [3.52, 3.91, 41.13], [1.17, 12.4, 41.13], [1.27, 3.91, 41.13], [1.26, 9.56, 40.9], [0.62, 0.82, 40.6], [2.73, 7.52, 40.43], [5.77, 16.02, 40.44], [3.48, 11.54, 40.14], [5.02, 3.03, 40.16], [5.17, 14.11, 40.14], [4.82, 8.88, 40.1], [2.73, 2.35, 40.06], [4.22, 0.14, 39.81], [0.76, 2.58, 39.68], [1.67, 11.07, 39.69], [3.34, 5.17, 39.63], [5.78, 11.49, 39.48], [2.74, 9.63, 38.71], [0.3, 15.95, 38.57], [4.71, 10.05, 38.5], [3.8, 1.56, 38.51], [1.18, 4.01, 38.39], [5.77, 1.8, 38.13], [1.78, 12.23, 38.1], [1.99, 1.12, 38.03], [0.44, 9.57, 38.06], [2.13, 7.01, 38.05], [5.77, 13.6, 37.77], [2.73, 5.1, 37.76], [3.65, 3.33, 37.6], [4.3, 11.56, 37.3], [1.95, 8.72, 37.06], [0.48, 0.23, 37.06], [4.2, 8.72, 37.06], [4.31, 0.23, 37.07], [4.3, 5.87, 36.83], [3.65, 14.11, 36.53], [5.77, 3.84, 36.36], [2.73, 12.34, 36.37], [0.44, 7.86, 36.07], [1.99, 16.32, 36.09], [2.13, 10.43, 36.07], [1.78, 5.2, 36.03], [5.77, 15.64, 35.99], [1.18, 13.43, 35.74], [3.8, 15.88, 35.62], [4.71, 7.39, 35.63], [0.31, 1.49, 35.56], [2.74, 7.81, 35.41], [5.78, 5.94, 34.64], [3.34, 12.26, 34.5], [1.67, 6.36, 34.44], [0.76, 14.85, 34.44], [4.22, 0.32, 34.32], [2.73, 15.09, 34.07], [4.82, 8.55, 34.03], [5.17, 3.32, 33.98], [5.03, 14.41, 33.96], [3.47, 5.89, 33.99], [2.73, 9.91, 33.7], [5.77, 1.42, 33.69], [0.62, 16.62, 33.53], [1.27, 7.87, 33.23], [4.99, 5.03, 32.99], [3.52, 13.52, 33.0], [1.17, 5.03, 32.99], [1.27, 13.52, 33.0], [1.26, 2.19, 32.76], [0.6, 10.37, 32.48], [2.73, 0.08, 32.27], [5.78, 8.58, 32.24], [3.5, 4.13, 31.99], [5.01, 12.55, 32.08], [5.2, 6.69, 31.95], [4.79, 1.47, 31.99], [2.71, 11.91, 31.96], [4.19, 9.64, 31.64], [0.73, 12.11, 31.63], [1.69, 3.68, 31.58], [3.29, 14.69, 31.5], [5.8, 4.07, 31.35], [2.64, 2.21, 30.56], [0.26, 8.55, 30.37], [4.66, 2.63, 30.4], [3.78, 11.12, 30.43], [1.08, 13.57, 30.32], [5.79, 11.35, 30.03], [1.82, 4.71, 29.9], [2.05, 16.49, 29.84], [2.04, 10.6, 29.9], [0.32, 2.05, 29.8], [5.96, 6.12, 29.54], [2.55, 14.52, 29.57], [3.59, 12.84, 29.52], [4.4, 4.06, 29.16], [1.84, 1.18, 28.87], [0.51, 9.88, 28.77], [4.04, 1.29, 29.03], [4.38, 9.98, 28.77], [4.4, 15.31, 28.98], [3.57, 6.57, 28.69], [5.68, 13.27, 28.35], [2.77, 4.65, 28.15], [0.31, 0.35, 27.83], [2.1, 9.01, 27.9], [2.16, 2.86, 27.78], [1.82, 14.42, 27.86], [5.8, 8.28, 27.73], [1.28, 5.43, 27.23], [3.83, 8.26, 27.95], [4.57, 16.79, 27.9], [0.64, 11.17, 27.39], [2.74, 0.38, 27.21]], "largest_force_eV_per_A": 0.072}, "notes_on_the_results": {"warnings": ["The joined cell has rearranged, moving an atom of O in LaYO₃ by 1.2 Å, and another search could end elsewhere.", "Alone, the slab of SrTa₄O₁₁ has rearranged, moving an atom of O by 1.9 Å. Its bare levels are that slab's, and the work is measured against it."]}, "run_times": ["structure search with the learned potential PET-MAD and D3 (300 atoms): 1,020 s on 16 vCPUs (Intel Xeon).", "r²SCAN+rVV10 potentials and edges of a bulk crystal in our DFT code, 2 runs (20 to 32 atoms): 8 to 9 s each on 16 vCPUs (AMD EPYC).", "HSE06 band edges of a bulk crystal in our DFT code, 2 runs (20 to 32 atoms): 24 to 29 s each on 60 vCPUs (AMD EPYC).", "r²SCAN+rVV10 relaxation of a slab in our DFT code, 2 runs (300 atoms): 1,139 to 3,728 s each on 60 vCPUs (Intel Xeon).", "r²SCAN+rVV10 single point of a slab in our DFT code, 2 runs (300 atoms): 252 to 618 s each on 60 vCPUs (Intel Xeon).", "r²SCAN+rVV10 relaxation of a slab in our DFT code, 3 runs (140 to 160 atoms): 489 to 606 s each on 16 vCPUs (Intel Xeon).", "r²SCAN+rVV10 single point of a slab in our DFT code, 3 runs (140 to 160 atoms): 157 to 293 s each on 16 vCPUs (Intel Xeon)."]}